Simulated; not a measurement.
{"formula": "Ag2PO4", "space_group": "Fddd", "property": "plasma frequency and Fermi velocity", "method": {"name": "r²SCAN", "program": "The DFT code and BoltzTraP2 26.3.1", "known_error": "In our tests on 28 metals, its plasma frequencies missed the measured ones by 13% in the median and were mostly too high, most of all in the magnets Fe and FeSn, at 1.7 and 2.6 times the measured."}, "notes": ["BoltzTraP2 interpolated the bands from 1555 irreducible k-points. The sums over the Fermi surface are at 300 K, without spin–orbit coupling. The plasma frequency is Drude's, unscreened. All electrons are taken to have one mean free path λ, which isn't calculated. Correlations that make electrons heavier are left out.", "These are the figures of the magnetic order that is given, and can change much with that order.", "The remaining notes are on the crystal's structure and ground state.", "Without a U, r²SCAN can turn an insulating oxide or halide with moments into a metal.", "r²SCAN can give a metal moments that are too large, or that the real one lacks, and can choose the wrong order."], "caution": "Some of these results are doubtful; see the notes after them.", "values": {"plasma_frequency_eV": 1.2, "rms_fermi_velocity_1e5_m_per_s": 1.79, "resistivity_times_mean_free_path_1e-16_ohm_m2": 65.8, "lowest_plasma_frequency_eV": 0.9, "highest_plasma_frequency_eV": 1.39, "resistivity_times_mean_free_path_along_best_axis_1e-16_ohm_m2": 56.3, "resistivity_times_mean_free_path_along_worst_axis_1e-16_ohm_m2": 95.9, "spin_polarisation_of_current_percent": -99}, "structure": {"origin_choice": 2, "cell": {"a": 5.705, "b": 10.519, "c": 11.965}, "sites": [["Ag", "16f", 0.125, 0.4369, 0.125], ["P", "8a", 0.125, 0.125, 0.125], ["O", "32h", 0.0272, 0.2873, 0.4493]], "relaxed_in": "r²SCAN", "starting_structure": "a guess, made by putting other elements into another crystal's structure, and relaxing or resizing it with learned potentials"}, "ground_state": {"method": "r²SCAN", "program": "dft", "energy_above_hull_meV_per_atom": 0, "magnetic_order": "ferromagnetic"}, "notes_on_the_results": {"notes": ["The plasma frequency is 1.39 eV along c, 1.26 along a and 0.90 along b, with a root mean square of 1.20.", "The resistivity times λ is 56.3 × 10⁻¹⁶ Ω m² along a, 57.4 along c and 95.9 along b, with a harmonic mean of 65.8.", "The mean plasma frequency is 0.07 eV for the majority spin and 1.20 eV for the minority spin, which add in squares. In these sums the two spins have 0.01 and 0.21 states per eV and atom, with root-mean-square velocities of 0.67 and 1.82 × 10⁵ m/s. With one relaxation time, the current's spin polarisation is 99%, in favour of the minority spin.", "In this method it has few carriers, whose number rests on a slight overlap of the bands, so these figures are only rough."]}, "run_times": {"this_property": ["r²SCAN single point with band energies, 10 runs (14 atoms, 500 k-points, spin-polarised): from 19 s (bands at 310 k-points) to 40 s (bands at 320 k-points) on 16 vCPUs (AMD EPYC), summing to 4.7 min.", "BoltzTraP2, band interpolation and Boltzmann transport, 4 runs (14 atoms, 8 bands): from 4 s (95 irreducible k-points) to 10 s (1,555 irreducible k-points) on 4 vCPUs (AMD EPYC), summing to 22 s.", "Together these used 77 vCPU-minutes."]}}